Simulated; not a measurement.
{"formula": "Na2Cd2PoO6", "space_group": "C2/m", "property": "effective masses", "method": {"name": "r²SCAN without spin–orbit coupling or phonons, as the bare bands' conductivity masses, averaged over each edge's carriers at 300 K", "program": "The DFT code and BoltzTraP2 26.3.1"}, "notes": ["A carrier's mass is the harmonic mean over directions.", "The distance to the next band is the least at one k-point, among the states within 0.1 eV of the edge.", "Spin–orbit coupling on its heavy atoms can change the masses markedly.", "Coordinates of k are in the reciprocal axes of the conventional cell.", "The remaining notes are on the crystal's structure and ground state.", "Nearly all the compounds of Po from which the hull is built are copies of like elements' compounds, so a missing competing phase is likelier than usual.", "The gap of an oxide of Zn, Cd, In or tetravalent Sn in r²SCAN is often half the real one."], "caution": "Some of these results are doubtful; see the notes after them.", "structure": {"cell": {"a": 5.864, "b": 9.744, "c": 5.848, "beta": 110.48}, "sites": [["Na", "4g", 0, 0.1765, 0], ["Cd", "4h", 0, 0.3383, 0.5], ["Po", "2c", 0, 0, 0.5], ["O", "4i", 0.2179, 0, 0.2907], ["O", "8j", 0.2151, 0.1543, 0.7118]], "relaxed_in": "r²SCAN", "starting_structure": "a guess, made by putting other elements into another crystal's structure, with its cell estimated from like compounds, by learned potentials and a fit to DFT's volumes"}, "values": {"electron_mass_mₑ": 0.44, "electron_masses_by_direction_mₑ": {"along b": 0.4, "at 6° from a": 0.43, "at 6° from the normal to the ab plane": 0.51}, "electron_density_of_states_mass_mₑ": 0.43, "effective_density_of_conduction_states_at_300_K_per_cm3": 7e+18, "conduction_bottom_at": "Γ", "distance_to_the_next_conduction_band_eV": 3.35, "hole_mass_mₑ": 6.7, "hole_masses_by_direction_mₑ": {"at 10° from [101]": 4.4, "along b": 5.9, "at 10° from [10−1]": 21}, "hole_density_of_states_mass_mₑ": 8.7, "effective_density_of_valence_states_at_300_K_per_cm3": 6.4e+20, "valence_top_at": "zone-boundary point k = (0, 1, 0)", "distance_to_the_next_valence_band_eV": 0.18}, "ground_state": {"method": "r²SCAN", "program": "dft", "energy_above_hull_meV_per_atom": 12, "magnetic_order": "none"}, "notes_on_the_results": {"notes": ["The gap of these bands, 1.20 eV, is well under HSE06's with spin–orbit coupling, 2.23, so their edges may be other states than the real ones, or have other shapes."], "on_the_method": {"known_error": "We have no test on bands as narrow as its holes', whose masses depend strongly on the functional, and whose real carriers often hop as small polarons."}}, "run_times": {"this_property": ["r²SCAN single point with band energies, 2 runs (11 atoms, 63 k-points): 24 s (bands at 115 k-points) and 26 s (bands at 107 k-points) on 4 vCPUs (Intel Xeon).", "r²SCAN single point with band energies, 3 runs (11 atoms, 63 k-points): from 10 s (bands at 301 k-points) to 21 s (bands at 320 k-points) on 16 vCPUs (Intel Xeon), summing to 46 s.", "BoltzTraP2, band interpolation and Boltzmann transport (11 atoms, 4 bands, 483 irreducible k-points): 9 s on 4 vCPUs (Intel Xeon).", "Together these used 16 vCPU-minutes."]}}